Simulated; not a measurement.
{"property": "how strain changes a point defect's energies", "host": "diamond", "formula": "C", "defect": "Sn on a site of C paired with an interstitial C", "symbol": "Sn_C–C_i", "method": "Plane-wave PAW DFT, in a supercell of 256 sites with one k-point away from Γ, Gaussian smearing of 0.01 eV and no symmetry, at 0 K and without vibrations, dispersion or spin–orbit coupling. Each charge starts from its own lowest site, structure and spin, which a search of many sites, rebonded shapes and random moves had found in r²SCAN and HSE06, without strain and with an older build. At the charge -1 the start is instead a lower state that another HSE06 run had found. Other low shapes or spins were tried again here, and any that came lower was taken. HSE06 relaxed the atoms to 0.005 eV/Å without strain, and to 0.01 at each strain of the series. DD-r²SCAN and r²SCAN each moved the atoms again, without strain. Each method has its own lattice and elastic constants, and its cutoff's middle is 390 eV in HSE06, 450 eV in DD-r²SCAN and 450 eV in r²SCAN. DD-r²SCAN is a dielectric-dependent global hybrid on r²SCAN, whose 17.3% of exact exchange is the inverse of r²SCAN's optical permittivity. G₀W₀ gives only the slope of the host's gap, on r²SCAN's orbitals and lattice and among 6×6×6 k-points. Each relaxed cell was searched for lower electronic states, with an open shell's net spin held. A strained one starts from the unstrained structure and magnetic order, so another form may come lower under strain. Dipoles come from the stress less the perfect supercell's, averaged over the defect's own symmetry. Charged formation energies have Kumagai and Oba's correction, with r²SCAN's static permittivity and its slope in the strain. Their dipoles take the band edge's own slope, in place of the program's estimated offset.", "known_error": "Against measurements, and as a share of their mean size, HSE06 missed the volumes of 12 dopants in Si, Ge, GaAs and diamond by 20% on average, the pressure shifts of 16 levels in Si, Ge, GaAs and InP by 19%, and the traceless dipoles of 6 defects in Si and diamond by 26%, with every clear sign right. Most of those levels' shifts are largely the band's own. No other host was checked, and so no oxide or nitride.", "definitions": "Strain and stress are positive in tension. The conventional cell's a lies along x and its b in the plane of x and y, and tensors are listed as xx, yy, zz, yz, xz and xy. The elastic dipole is minus the formation energy's slope in the strain, with the atoms' chemical potentials fixed. The relaxation volume is that energy's slope in the pressure, where 1 Å³ is 6.24 meV/GPa. It's the crystal's change of volume at a fixed number of sites. An atom's listed neighbours are only its nearest, and may leave out bonds that are over about a tenth longer. A charged defect's values depend on where its electrons go, and have the Fermi level tied to the valence band's top unless they name the conduction band. Where a strain splits either edge, dipoles and slopes take its mean, while the series takes the highest valence state and the lowest conduction one. Under biaxial strain the crystal is a film on the named plane with a free face, and under uniaxial stress a bar along the named direction with free sides, both by linear elasticity. Slopes are for the printed orientation under each equivalent plane or direction. The series takes at each sign the one that lowers the energy most, as if the defect could turn. Each charge is oriented and turned by itself, so the difference of two charges' printed slopes needn't be a level's.", "notes": ["At the charge +1: In the search its energy depended noticeably on the supercell's size.", "At the charge 0: In the search its energy depended noticeably on the supercell's size.", "At the charge 0: Another spin lay close in the search, so the spin is uncertain.", "By the search and further runs it can also take the charge -2, at which it wasn't strained."], "host_crystal": {"space_group": "Fd-3m", "a_b_c_Å": {"HSE06": [3.545, 3.545, 3.545], "DD-r²SCAN": [3.546, 3.546, 3.546], "r²SCAN": [3.56, 3.56, 3.56]}, "volume_per_atom_Å3": {"HSE06": 5.57, "DD-r²SCAN": 5.57, "r²SCAN": 5.64}, "bulk_modulus_GPa": {"HSE06": 471, "DD-r²SCAN": 471, "r²SCAN": 451}, "elastic_constants_in_HSE06_GPa": {"C11": 1138, "C12": 137, "C44": 609}, "band_gap_eV": {"HSE06": 5.33, "DD-r²SCAN": 5.62, "r²SCAN": 4.36}, "gap_under_pressure_meV_per_GPa": {"HSE06": 5.3, "DD-r²SCAN": 5.4, "r²SCAN": 5.1, "G₀W₀": 6.2}, "dipole_to_add_per_unit_charge_for_the_conduction_band_in_HSE06_eV": [2.5, 2.5, 2.5, 0.0, 0.0, 0.0]}, "states": [{"charge": 1, "net_spin_μB": 1, "structure_in_HSE06": {"point_group_within_0.04_Å": "m", "in_words": "One Sn has 4 C at 1.89 to 1.96 Å and 1 C at 2.23 Å, and lies on a site of C, which in the perfect crystal has 4 neighbours at a mean 1.53 Å. One C has 3 C at 1.31 to 1.45 Å, and lies 0.58 Å from a site of C, which in the perfect crystal has 4 neighbours at a mean 1.53 Å. One C lies between the sites, with 3 C at 1.31 to 1.36 Å. The host's other largest moves are C by 0.53 Å, C by 0.36 Å, C by 0.36 Å and C by 0.35 Å. The largest moments, in μB, are 0.44 on C.", "nearest_atoms_Å": ["C -0.40 -0.58 -0.40", "C -0.73 0.65 -0.73", "Sn 1.13 -0.07 1.13", "C -1.62 1.08 -1.62", "C 0.12 1.28 0.12", "C -1.44 -1.12 0.44", "C 0.44 -1.12 -1.44", "C 2.31 -1.15 0.13", "C 0.13 -1.15 2.31", "C 2.24 1.03 2.24"]}, "Bader_charges_and_volumes_in_HSE06": "Sn +1.68 e and 9.9 Å³; C -0.23 e and 5.6 Å³; C -0.01 e and 5.2 Å³", "elastic_dipole_eV": {"HSE06": [63.7, 102.1, 63.7, -12.3, -2.1, -12.3], "DD-r²SCAN": [64.2, 103.9, 64.2, -12.6, -2.2, -12.6], "r²SCAN": [62.0, 103.3, 62.0, -12.0, -3.1, -12.0]}, "relaxation_volume_Å3": {"HSE06": 26.0, "DD-r²SCAN": 26.4, "r²SCAN": 26.9}, "relaxation_volume_with_the_Fermi_level_at_the_conduction_band_Å3": {"HSE06": 26.9, "DD-r²SCAN": 27.2, "r²SCAN": 27.7}, "slopes_of_the_formation_energy": {"meV_per_%_of_biaxial_strain": {"(0 0 1), (1 0 0)": {"HSE06": -1504, "DD-r²SCAN": -1539, "r²SCAN": -1519}, "(0 1 0)": {"HSE06": -1029, "DD-r²SCAN": -1054, "r²SCAN": -1019}}, "meV_per_%_of_strain_under_uniaxial_stress": {"[1 1 0], [0 1 1]": {"HSE06": -621, "DD-r²SCAN": -634, "r²SCAN": -628}, "[1 -1 0], [0 1 -1]": {"HSE06": -869, "DD-r²SCAN": -889, "r²SCAN": -871}, "[1 0 -1]": {"HSE06": -530, "DD-r²SCAN": -544, "r²SCAN": -534}, "[1 0 1]": {"HSE06": -488, "DD-r²SCAN": -500, "r²SCAN": -471}}}}, {"charge": 0, "net_spin_μB": 0, "structure_in_HSE06": {"point_group_within_0.04_Å": "m", "in_words": "One Sn has 4 C at 1.89 to 1.93 Å and 1 C at 2.28 Å, and lies 0.15 Å from a site of C, which in the perfect crystal has 4 neighbours at a mean 1.53 Å. One C has 3 C at 1.31 to 1.43 Å, and lies 0.62 Å from a site of C, which in the perfect crystal has 4 neighbours at a mean 1.53 Å. One C lies between the sites, with 3 C at 1.31 to 1.38 Å. The host's other largest moves are C by 0.55 Å, C by 0.36 Å and C by 0.36 Å. The largest moments, in μB, are 0.42 on C and -0.32 on C.", "nearest_atoms_Å": ["C -0.45 -0.62 -0.45", "C -0.66 0.66 -0.66", "Sn 1.11 -0.03 1.11", "C -1.57 1.09 -1.57", "C 0.18 1.36 0.18", "C -1.47 -1.13 0.41", "C 0.41 -1.13 -1.47", "C 2.29 -1.13 0.13", "C 0.13 -1.13 2.29", "C 2.25 1.03 2.25"]}, "Bader_charges_and_volumes_in_HSE06": "Sn +1.73 e and 9.8 Å³; C -0.22 e and 5.6 Å³; C -0.03 e and 5.2 Å³", "elastic_dipole_eV": {"HSE06": [62.3, 109.6, 62.3, -7.4, -3.2, -7.4], "DD-r²SCAN": [62.9, 111.7, 62.9, -7.3, -3.1, -7.3], "r²SCAN": [61.1, 109.3, 61.1, -7.5, -3.4, -7.5]}, "relaxation_volume_Å3": {"HSE06": 26.6, "DD-r²SCAN": 26.9, "r²SCAN": 27.4}, "slopes_of_the_formation_energy": {"meV_per_%_of_biaxial_strain": {"(0 0 1), (1 0 0)": {"HSE06": -1569, "DD-r²SCAN": -1606, "r²SCAN": -1573}, "(0 1 0)": {"HSE06": -982, "DD-r²SCAN": -1010, "r²SCAN": -988}}, "meV_per_%_of_strain_under_uniaxial_stress": {"[1 1 0], [0 1 1]": {"HSE06": -702, "DD-r²SCAN": -721, "r²SCAN": -701}, "[1 -1 0], [0 1 -1]": {"HSE06": -851, "DD-r²SCAN": -869, "r²SCAN": -852}, "[1 0 -1]": {"HSE06": -518, "DD-r²SCAN": -531, "r²SCAN": -522}, "[1 0 1]": {"HSE06": -454, "DD-r²SCAN": -469, "r²SCAN": -453}}}}, {"charge": -1, "net_spin_μB": 1, "structure_in_HSE06": {"point_group_within_0.04_Å": "m", "in_words": "One Sn has 5 C at 1.97 to 2.05 Å, and lies 0.34 Å from a site of C, which in the perfect crystal has 4 neighbours at a mean 1.53 Å. One C has 3 C at 1.33 to 1.47 Å, and lies 0.49 Å from a site of C, which in the perfect crystal has 4 neighbours at a mean 1.53 Å. One C lies between the sites, with 3 C at 1.31 to 1.37 Å. A site of C, which in the perfect crystal has 4 neighbours at a mean 1.53 Å, is empty, with 1 Sn at 1.19 Å and 3 C at 1.63 to 1.72 Å from its middle. In all, the count of empty sites is 1, and that of guests and atoms off their own sites 5. The host's other largest moves are C by 0.35 Å, C by 0.35 Å, C by 0.32 Å and C by 0.31 Å. The largest moments, in μB, are 0.38 on C.", "nearest_atoms_Å": ["C -0.79 -0.19 -1.22", "C -0.95 -0.65 0.02", "Sn 0.62 1.18 -0.62", "C -0.03 -0.65 0.95", "C 1.22 -0.19 0.79", "C -2.02 -1.46 0.33", "C -0.33 -1.46 2.02", "C -1.87 0.55 -1.82", "C 0.00 -1.27 -1.85", "C -1.07 1.48 1.07", "C -0.25 2.44 -1.86", "C 1.86 2.44 0.25", "C 1.88 0.34 -1.88", "C -1.14 -2.37 1.14"]}, "Bader_charges_and_volumes_in_HSE06": "Sn +1.84 e and 9.4 Å³; C -0.29 e and 5.7 Å³; C -0.06 e and 5.1 Å³", "elastic_dipole_eV": {"HSE06": [88.7, 72.0, 88.7, -10.8, -23.1, 10.8], "DD-r²SCAN": [89.8, 72.4, 89.8, -10.9, -24.0, 10.9], "r²SCAN": [87.1, 71.3, 87.1, -10.7, -23.0, 10.7]}, "relaxation_volume_Å3": {"HSE06": 28.3, "DD-r²SCAN": 28.6, "r²SCAN": 29.1}, "relaxation_volume_with_the_Fermi_level_at_the_conduction_band_Å3": {"HSE06": 27.4, "DD-r²SCAN": 27.7, "r²SCAN": 28.2}, "slopes_of_the_formation_energy": {"meV_per_%_of_biaxial_strain": {"(0 0 1), (1 0 0)": {"HSE06": -1393, "DD-r²SCAN": -1424, "r²SCAN": -1397}, "(0 1 0)": {"HSE06": -1600, "DD-r²SCAN": -1636, "r²SCAN": -1588}}, "meV_per_%_of_strain_under_uniaxial_stress": {"[1 1 0], [0 1 -1]": {"HSE06": -798, "DD-r²SCAN": -815, "r²SCAN": -797}, "[1 -1 0], [0 1 1]": {"HSE06": -580, "DD-r²SCAN": -595, "r²SCAN": -581}, "[1 0 -1]": {"HSE06": -1025, "DD-r²SCAN": -1052, "r²SCAN": -1017}, "[1 0 1]": {"HSE06": -558, "DD-r²SCAN": -567, "r²SCAN": -550}}}}], "levels": [{"transition": "(+1/0)", "above_the_valence_band_eV": {"HSE06": 1.13, "DD-r²SCAN": 1.15, "r²SCAN": 0.68}, "growth_of_its_distance_from_the_valence_band_meV_per_GPa": {"HSE06": 3, "DD-r²SCAN": 4, "r²SCAN": 3}, "growth_of_its_distance_from_the_conduction_band_meV_per_GPa": {"HSE06": 2, "DD-r²SCAN": 2, "r²SCAN": 2}}, {"transition": "(0/-1)", "above_the_valence_band_eV": {"HSE06": 2.97, "DD-r²SCAN": 3.15, "r²SCAN": 2.34}, "growth_of_its_distance_from_the_valence_band_meV_per_GPa": {"HSE06": 11, "DD-r²SCAN": 10, "r²SCAN": 10}, "growth_of_its_distance_from_the_conduction_band_meV_per_GPa": {"HSE06": -5, "DD-r²SCAN": -5, "r²SCAN": -5}}], "agreement_of_the_methods": "Each of the defect's volumes and slopes has 3 methods. Of the 25 that aren't close to zero, they agree on every sign, and their range is a median 3% of the largest size. They agree on the order of the charges' volumes.", "series_in_HSE06": {"hydrostatic_pressure": {"volume_change_%": [-1.5, 0.0, 1.5], "pressure_GPa": [7.27, 0.0, -6.85], "band_gap_eV": [5.365, 5.327, 5.29], "charge_+1": {"change_in_formation_energy_meV": [1161, 0, -1132], "the_same_at_the_conduction_band_meV": [1199, 0, -1169], "mean_distance_from_Sn_to_its_4_nearest_C_Å": [1.907, 1.915, 1.922], "mean_distance_from_C_to_its_3_nearest_C_Å": [1.361, 1.367, 1.371]}, "charge_0": {"change_in_formation_energy_meV": [1186, 0, -1156], "mean_distance_from_Sn_to_its_4_nearest_C_Å": [1.9, 1.907, 1.915], "mean_distance_from_C_to_its_3_nearest_C_Å": [1.365, 1.371, 1.375]}, "charge_-1": {"change_in_formation_energy_meV": [1262, 0, -1232], "mean_distance_from_Sn_to_its_5_nearest_C_Å": [1.994, 2.002, 2.01], "mean_distance_from_C_to_its_3_nearest_C_Å": [1.373, 1.378, 1.383]}, "(+1/0)_above_the_valence_band_eV": [1.157, 1.133, 1.108], "(0/-1)_above_the_valence_band_eV": [3.048, 2.972, 2.896]}, "biaxial_strain_on_(0 0 1)_unless_another_is_named": {"strain_%": [-2.0, -1.0, 0.0, 1.0, 2.0], "stress_GPa": [-26.75, -12.89, 0.0, 11.97, 23.08], "volume_change_per_unit_strain": 1.76, "band_gap_eV": [5.068, 5.2, 5.327, 4.951, 4.59], "rise_of_the_valence_top_beyond_its_mean_slope_meV": [146, 69, 0, 130, 254], "what_spin–orbit_coupling_would_add_to_that_rise_meV": [0, 0, 0, -5, -5], "charge_+1": {"plane": ["(0 1 0)", "(0 1 0)", null, "(0 0 1)", "(0 0 1)"], "change_in_formation_energy_meV": [2217, 1100, 0, -1374, -2756], "the_same_at_the_conduction_band_meV": [1958, 973, 0, -1751, -3493], "mean_distance_from_Sn_to_its_4_nearest_C_Å": [1.898, 1.906, 1.915, 1.923, 1.929], "mean_distance_from_C_to_its_3_nearest_C_Å": [1.357, 1.361, 1.367, 1.373, 1.377]}, "charge_0": {"plane": ["(0 1 0)", "(0 1 0)", null, "(0 0 1)", "(0 0 1)"], "change_in_formation_energy_meV": [2005, 992, 0, -1560, -3102], "mean_distance_from_Sn_to_its_4_nearest_C_Å": [1.891, 1.899, 1.907, 1.916, 1.924], "mean_distance_from_C_to_its_3_nearest_C_Å": [1.359, 1.365, 1.371, 1.376, 1.381]}, "charge_-1": {"plane": ["(0 0 1)", "(0 0 1)", null, "(0 1 0)", "(0 1 0)"], "change_in_formation_energy_meV": [2688, 1336, 0, -1720, -3408], "mean_distance_from_Sn_to_its_5_nearest_C_Å": [1.983, 1.992, 2.002, 2.011, 2.02], "mean_distance_from_C_to_its_3_nearest_C_Å": [1.366, 1.372, 1.378, 1.385, 1.391]}, "(+1/0)_above_the_valence_band_eV": [0.921, 1.025, 1.133, 0.947, 0.787], "(0/-1)_above_the_valence_band_eV": [3.655, 3.316, 2.972, 2.813, 2.666]}, "uniaxial_stress_along_[1 1 0]_unless_another_is_named": {"strain_%": [-1.0, 0.0, 1.0], "stress_GPa": [-12.67, 0.0, 11.93], "volume_change_per_unit_strain": 0.87, "band_gap_eV": [5.246, 5.327, 5.129], "rise_of_the_valence_top_beyond_its_mean_slope_meV": [52, 0, 63], "what_spin–orbit_coupling_would_add_to_that_rise_meV": [-4, 0, -4], "charge_+1": {"direction": ["[1 0 1]", null, "[1 -1 0]"], "change_in_formation_energy_meV": [536, 0, -801], "the_same_at_the_conduction_band_meV": [455, 0, -999], "mean_distance_from_Sn_to_its_4_nearest_C_Å": [1.911, 1.915, 1.92], "mean_distance_from_C_to_its_3_nearest_C_Å": [1.365, 1.367, 1.369]}, "charge_0": {"direction": ["[1 0 1]", null, "[1 -1 0]"], "change_in_formation_energy_meV": [456, 0, -848], "mean_distance_from_Sn_to_its_4_nearest_C_Å": [1.904, 1.907, 1.913], "mean_distance_from_C_to_its_3_nearest_C_Å": [1.369, 1.371, 1.373]}, "charge_-1": {"direction": ["[1 0 1]", null, "[1 0 -1]"], "change_in_formation_energy_meV": [513, 0, -1092], "mean_distance_from_Sn_to_its_5_nearest_C_Å": [1.995, 2.002, 2.004], "mean_distance_from_C_to_its_3_nearest_C_Å": [1.374, 1.378, 1.381]}, "(+1/0)_above_the_valence_band_eV": [1.052, 1.133, 1.086], "(0/-1)_above_the_valence_band_eV": [3.03, 2.972, 2.728]}}, "run_times": ["HSE06 relaxation and search for lower states of the perfect supercell, in the DFT code (256 atoms): 571 s on 8 vCPUs (AMD EPYC).", "HSE06 relaxation and search for lower states, in the DFT code, 3 runs (257 atoms): 25 to 35 s each on one H100.", "HSE06 relaxations and searches for lower states under strain of the perfect supercell, in the DFT code, 3 runs (256 atoms): 35 to 52 s each on one H200.", "HSE06 relaxations and searches for lower states under strain of the perfect supercell, in the DFT code, 3 runs (256 atoms): 32 to 60 s each on one H100.", "HSE06 relaxations and searches for lower states under strain, in the DFT code, 3 runs (257 atoms): 135 to 202 s each on one H100.", "r²SCAN relaxation and search for lower states of the perfect supercell, in the DFT code (256 atoms): 114 s on 8 vCPUs (AMD EPYC).", "r²SCAN relaxation, in the DFT code, 2 runs (257 atoms): 95 to 96 s each on 8 vCPUs (AMD EPYC 9755).", "HSE06 relaxation, in the DFT code, 2 runs (257 atoms): 14 to 19 s each on one H100.", "DD-r²SCAN relaxation and search for lower states of the perfect supercell, in the DFT code (256 atoms): 37 s on one H200.", "DD-r²SCAN relaxation and search for lower states, in the DFT code, 3 runs (257 atoms): 31 to 48 s each on one H100.", "r²SCAN relaxation and search for lower states, in the DFT code, 3 runs (257 atoms): 237 to 285 s each on 8 vCPUs (AMD EPYC 9755)."]}